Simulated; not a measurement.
{"formula": "La2ScSbO7", "space_group": "Imma", "property": "effective masses", "method": {"name": "r²SCAN without spin–orbit coupling or phonons, as the bare bands' conductivity masses, averaged over each edge's carriers at 300 K", "program": "The DFT code and BoltzTraP2 26.3.1", "known_error": "In our tests against HSE06 with spin–orbit coupling, r²SCAN's mean masses were 8% off for the electrons of 12 semiconductors and 13% off for the holes of nine, which were mostly too light."}, "notes": ["A carrier's mass is the harmonic mean over directions.", "The distance to the next band is the least at one k-point, among the states within 0.1 eV of the edge.", "Coordinates of k are in the reciprocal axes of the conventional cell.", "The remaining notes are on the crystal's structure and ground state.", "The gap in r²SCAN is typically 20 to 30% too narrow, by our tests."], "values": {"electron_mass_mₑ": 0.64, "electron_masses_by_direction_mₑ": {"along c": 0.57, "along b": 0.67, "along a": 0.69}, "electron_density_of_states_mass_mₑ": 0.62, "effective_density_of_conduction_states_at_300_K_per_cm3": 1.2e+19, "conduction_bottom_at": "Γ", "distance_to_the_next_conduction_band_eV": 1.28, "hole_mass_mₑ": 1.3, "hole_masses_by_direction_mₑ": {"along a": 0.62, "along b": 2.8, "along c": 4.0}, "hole_density_of_states_mass_mₑ": 1.7, "effective_density_of_valence_states_at_300_K_per_cm3": 5.7e+19, "valence_top_at": "zone-boundary point k = (0, 0, 1)", "distance_to_the_next_valence_band_eV": 0.23}, "structure": {"cell": {"a": 7.535, "b": 7.59, "c": 10.664}, "sites": [["La", "4a", 0, 0, 0], ["La", "4c", 0.25, 0.25, 0.25], ["Sc", "4d", 0.25, 0.25, 0.75], ["Sb", "4b", 0, 0, 0.5], ["O", "4e", 0, 0.25, 0.1277], ["O", "4e", 0, 0.25, 0.4323], ["O", "4e", 0, 0.25, 0.8407], ["O", "16j", 0.1926, 0.0371, 0.6239]], "relaxed_in": "r²SCAN", "starting_structure": "a guess, made by putting other elements into another crystal's structure, and relaxing or resizing it with learned potentials"}, "ground_state": {"method": "r²SCAN", "program": "dft", "energy_above_hull_meV_per_atom": 0, "magnetic_order": "none"}, "run_times": {"this_property": ["r²SCAN single point with band energies, 5 runs (22 atoms, 3×3×3 k-mesh): from 11 s (bands at 38 k-points) to 28 s (bands at 320 k-points) on 16 vCPUs (AMD EPYC), summing to 1.8 min.", "BoltzTraP2, band interpolation and Boltzmann transport (22 atoms, 4 bands, 448 irreducible k-points): 4 s on 4 vCPUs (Intel Xeon).", "Together these used 29 vCPU-minutes."]}}